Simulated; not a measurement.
{"formula": "Ba6Sc2Al4O15", "space_group": "P2/c", "property": "lattice thermal conductivity", "of": {"temperature_K": 300}, "method": {"name": "the phonons' Boltzmann equation with three-phonon, four-phonon and isotope scattering, and wave-like tunnelling between branches, on forces from r²SCAN", "program": "The DFT code, phono3py 4.13 and FourPhonon 1.3, with our own scripts for the force constants", "known_error": "In our test of r²SCAN near 300 K on 44 crystals that are bonded in three dimensions, it lay typically 13% above single crystals' measured values and 50% above polycrystals', and one in ten was off by a factor of 2."}, "notes": ["The crystal is taken as perfectly ordered, and any mixing of its elements on one kind of site, as in a solid solution, would usually lower the conductivity, and greatly if their masses differ widely.", "The conductivity is a mean over directions, for the perfect lattice as it is at 0 K, whether or not that survives to this temperature.", "The force constants were fitted to the forces in 70 randomly displaced supercells, with Born charges found by perturbation theory with r²SCAN.", "The strongest bonds set the cubic forces' share, which says little of a loosely held atom.", "The carriers' medians are weighted by the heat that each mode carries, and that of the free path needn't be the product of the other two. These medians follow whichever modes still carry the heat, so more scattering can raise them.", "Branches are counted from the lowest at each wavevector.", "The phonons' mesh has 75 wavevectors, and a listed mode's share of the heat is that of all its equivalent wavevectors together. The modes nearest Γ also stand for the longer waves that the mesh misses, so their shares, and those of the lowest frequencies, depend on the mesh.", "Tunnelling between branches is in the conductivity, and is left out of the shares of the heat and of the medians.", "An element's sites are numbered in the order in which the structure lists them.", "Wavevectors q are in the reciprocal axes of the conventional cell.", "The remaining notes are on the crystal's structure and ground state.", "The gap in r²SCAN is typically 20 to 30% too narrow, by our tests."], "structure": {"cell": {"a": 7.756, "b": 5.769, "c": 18.067, "beta": 92.02}, "sites": [["Ba", "2e", 0, 0.2347, 0.25], ["Ba", "2f", 0.5, 0.1926, 0.25], ["Ba", "4g", 0.0276, 0.2475, 0.5884], ["Ba", "4g", 0.4987, 0.2533, 0.5806], ["Sc", "4g", 0.2515, 0.2496, 0.4114], ["Al", "4g", 0.2226, 0.2581, 0.7715], ["Al", "4g", 0.2492, 0.2485, 0.0535], ["O", "2e", 0, 0.7205, 0.25], ["O", "4g", 0.0563, 0.2597, 0.1037], ["O", "4g", 0.2366, 0.0038, 0.4965], ["O", "4g", 0.238, 0.4933, 0.9923], ["O", "4g", 0.2444, 0.023, 0.8347], ["O", "4g", 0.2658, 0.4843, 0.3213], ["O", "4g", 0.3174, 0.1839, 0.6902], ["O", "4g", 0.4674, 0.251, 0.0889]], "relaxed_in": "r²SCAN", "starting_structure": "a guess, made by putting other elements into another crystal's structure, and relaxing or resizing it with learned potentials"}, "values": {"conductivity_W_per_m_K": 1.9, "conductivity_by_axis_W_per_m_K": {"a": 1.8, "b": 1.8, "c": 2.1}, "principal_conductivities_W_per_m_K": [1.7, 1.8, 2.2], "isotopically_pure_conductivity_W_per_m_K": 1.9, "conductivity_in_100_nm_grains_W_per_m_K": 1.5, "conductivity_by_axis_within_one_100_nm_grain_W_per_m_K": {"a": 1.4, "b": 1.6, "c": 1.4}, "frequency_below_which_heat_is_carried_in_100_nm_grains_cm-1": {"50%": 53, "90%": 357}, "percent_of_heat_by_the_lowest_three_branches_in_100_nm_grains": 48, "lattice_thermal_diffusivity_mm2_per_s": 0.87, "isochoric_heat_capacity_MJ_per_m3_K": 2.17, "heat_carriers": {"median_free_path_nm": 24, "median_speed_km_per_s": 2.9, "median_lifetime_ps": 9.6, "percent_of_heat_capacity_that_carries_half_the_heat": 0.27}, "frequency_below_which_heat_is_carried_cm-1": {"50%": 41, "90%": 316}, "percent_of_heat_by_frequency_cm-1": {"0 to 50": 63, "50 to 100": 13, "100 to 150": 3, "150 to 200": 3, "200 to 250": 4, "250 to 300": 4, "300 to 350": 3, "350 to 400": 2, "400 to 450": 2, "over 450": 4}, "percent_of_heat_by_branch": {"1": 27, "2": 20, "3": 15, "4": 3, "5": 2, "6": 2, "7 to 162": 31}, "modes_that_carry_the_most_heat": [{"branch": 1, "at": "q = (0, 0, 1/3)", "equivalent_wavevectors": 2, "frequency_cm-1": 22, "speed_km_per_s": 3.4, "lifetime_ps": 72, "percent_of_heat": 10.3}, {"branch": 3, "at": "q = (0, 0, 1/3)", "equivalent_wavevectors": 2, "frequency_cm-1": 36, "speed_km_per_s": 5.7, "lifetime_ps": 22, "percent_of_heat": 8.7}, {"branch": 1, "at": "q = (1/5, 0, 0)", "equivalent_wavevectors": 2, "frequency_cm-1": 31, "speed_km_per_s": 3.4, "lifetime_ps": 30, "percent_of_heat": 6.4}, {"branch": 2, "at": "q = (0, 0, 1/3)", "equivalent_wavevectors": 2, "frequency_cm-1": 23, "speed_km_per_s": 3.6, "lifetime_ps": 37, "percent_of_heat": 5.9}, {"branch": 1, "at": "q = (0, 1/5, 0)", "equivalent_wavevectors": 2, "frequency_cm-1": 38, "speed_km_per_s": 2.9, "lifetime_ps": 16, "percent_of_heat": 3.7}, {"branch": 2, "at": "q = (0, 1/5, 0)", "equivalent_wavevectors": 2, "frequency_cm-1": 41, "speed_km_per_s": 2.9, "lifetime_ps": 15, "percent_of_heat": 3.4}, {"branch": 2, "at": "q = (1/5, 0, −1/3)", "equivalent_wavevectors": 2, "frequency_cm-1": 35, "speed_km_per_s": 3.1, "lifetime_ps": 22, "percent_of_heat": 3.3}, {"branch": 2, "at": "q = (1/5, 0, 0)", "equivalent_wavevectors": 2, "frequency_cm-1": 31, "speed_km_per_s": 3.6, "lifetime_ps": 13, "percent_of_heat": 3.2}], "heat_capacity_weighted_anharmonic_linewidth_percent_of_frequency": 3.7, "cubic_forces_at_classical_thermal_displacements_percent_of_harmonic": 15, "four_phonon_percent_of_heat_carrying_phonons_scattering": 11, "tunnelling_percent_of_conductivity": 31}, "ground_state": {"method": "r²SCAN", "program": "dft", "energy_above_hull_meV_per_atom": 0, "magnetic_order": "none"}, "notes_on_the_results": {"notes": ["The direction of the lowest principal value lies 17° from a.", "The conductivity would be 11% higher without four-phonon scattering, and unchanged in the relaxation-time approximation.", "Our own correction for the longest sound waves, which phono3py's mesh samples poorly, gives 11% of the conductivity.", "The grains' walls are taken to scatter every phonon. The conductivity in grains includes 0.58 W/(m K) of tunnelling, which was calculated again with the walls' scattering added to the modes' widths. The values by axis within one grain include tunnelling.", "Tunnelling isn't calculated again for the mean values without four-phonon scattering and with one isotope of each element, but is held at 0.58 W/(m K).", "By the fitted force constants, the lowest optical mode at Γ is 41 cm⁻¹, with 92% of its kinetic energy on Ba (42% on Ba1 and 41% on Ba2); and the lowest mode of the waves that double the cell, at q = (0, 0, 1/2), is 32 cm⁻¹, moving the atoms mostly along b, with 70% of its kinetic energy on Ba (23% on Ba4 and 23% on Ba3) and 16% on O. Under 40 cm⁻¹ the fit can be off by tens of cm⁻¹, and can hide a weak instability. A mode can be low because its atoms are heavy, so these shares needn't show which atom is held most loosely.", "A separate calculation of its harmonic spectrum, by frozen waves, found no imaginary mode at its own wavevectors."]}, "run_times": {"this_property": ["Drawing of randomly displaced supercells: 9 s on 4 vCPUs (AMD EPYC).", "r²SCAN single point, 74 runs: from 19 s (162 atoms, 2 k-points) to 6.2 min (270 atoms, 3 k-points) on 16 vCPUs (Intel Xeon), summing to 80 min.", "r²SCAN DFPT permittivity and Born charges with their ground state (54 atoms, 12 k-points, further k-points of its own for the field's response): 30 s on 16 vCPUs (AMD EPYC).", "phono3py and FourPhonon, phonon Boltzmann transport with three-phonon scattering and randomly sampled four-phonon processes, after a fit of force constants to given forces (54 atoms, 75 three-phonon q-points): 23 min on 16 vCPUs (Intel Xeon).", "Together these used 28 vCPU-hours."]}}